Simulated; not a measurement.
{"formula": "RaGa2Sb2O7", "space_group": "R32", "property": "Bader charges", "method": {"name": "r²SCAN, with Bader's analysis of the density", "program": "our DFT code", "known_error": "In our tests on over 100 crystals, our DFT code's and VASP's mean charges of an element differed by 0.01 e in the median, and by about 0.3 e at most, in perchlorates, where our DFT code's match a calculation with all the electrons."}, "notes": ["Sites are numbered by element in the order of the structure's list, and are given only where an element's atoms differ by 0.05 e or more.", "A Bader charge is not an oxidation state: in a salt it's usually smaller, and in an alloy it also counts how the atoms share the space.", "Our own script averages the atoms' charges, and gives any maximum of the density on a bond between two like atoms of a non-metal or metalloid to those atoms.", "The values leave out spin–orbit coupling.", "The remaining notes are on the crystal's structure and ground state.", "Nearly all the compounds of Ra from which the hull is built are copies of like elements' compounds, so a missing competing phase is likelier than usual.", "The gap in r²SCAN is typically 20 to 30% too narrow, by our tests."], "structure": {"cell": {"a": 5.567, "c": 25.042}, "sites": [["Ra", "3a", 0, 0, 0], ["Ga", "6c", 0, 0, 0.4286], ["Sb", "6c", 0, 0, 0.2223], ["O", "3b", 0, 0, 0.5], ["O", "18f", 0.0086, 0.4154, 0.9316]], "relaxed_in": "r²SCAN", "starting_structure": "a guess, made by putting other elements into another crystal's structure, with its cell estimated from like compounds, by learned potentials and a fit to DFT's volumes"}, "values": {"mean_charges_e": {"Ra": 1.74, "Ga": 1.94, "Sb": 1.86, "O": -1.33}, "charges_of_unlike_sites_e": {"O1": -1.39, "O2": -1.32}, "mean_basin_volumes_Å3": {"Ra": 30.7, "Ga": 9.0, "Sb": 25.4, "O": 17.8}}, "ground_state": {"method": "r²SCAN", "program": "our DFT code", "energy_above_hull_meV_per_atom": 0, "magnetic_order": "none"}, "run_times": {"this_property": ["Our DFT code, r²SCAN single point with Bader charges (12 atoms, 196 k-points): 43 s on 4 vCPUs (Intel Xeon)."]}}